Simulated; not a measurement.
{"material": "F-43m AlP(110) on R-3m Bi₂Te₃(0001)", "family": "junctions of semiconductors and insulators", "design": {"substrate": "Bi2Te3", "film": "AlP", "fit": 1}, "method": "One abrupt interface between two stoichiometric slabs in vacuum, at 0 K, with the film strained to the substrate. Indices are on the axes of each space group's standard setting. Each crystal was relaxed beforehand in r²SCAN+rVV10 in VASP. The learned potential PET-MAD ranked its faces and endings, and with D3 chose the arrangement, and but for magnetic metals and some other magnets set the film's thinning and inner displacements and each slab's far face, which DFT holds as they are. r²SCAN+rVV10 in our DFT code (PAW, 480 eV, dipole correction) relaxed up to 6 Å on each side of the interface, and the same atoms of each slab alone, for up to three pairs of endings. The values are those of the pair with the highest work of separation less the cost of its two cuts, which is the potential's less what the bare slabs gain in DFT. Band edges are those of the unstrained bulk crystals in HSE06, plus any spin–orbit shift, lined up by the atoms' potentials in each slab's middle, and followed to the interface along any field there. The spin–orbit shifts of Bi₂Te₃ are HSE06's own, on that build. They're how far the whole zone's edges move, against the mean potential, when the coupling is turned on.", "check_against_measurements": {"summary": "The valence offsets were compared with published measurements on 103 pairs, whatever face was measured, and the conduction offsets on 40, many of them derived from measured gaps. They were 0.91 and 0.93 eV off (root mean square). Half of the valence offsets were within 0.38 eV, but 19 missed by over 1 eV, and the worst by 3.9 eV. Sorted afterwards, those with a face that is said to be made neutral by a partly filled plane, or with a warning of a field, did no better than predicting no change, and those with a gap of over 6 eV were about 1.2 eV off. The work and the dipole are unchecked. About a fifth of the library was added after this comparison: most of its magnets, ordered alloys and semimetals, every crystal of over 24 atoms, and those with Pr, Nd or a noble gas.", "properties": {"valence offset": {"bar": "missed, with a mean error in a change of 0.92 eV, against a bar of 0.35 and 1.76 for predicting no change", "least_change_taken_as_resolved": "0.95 eV"}, "conduction offset": {"bar": "missed, with a mean error in a change of 0.70 eV, against a bar of 0.35 and 1.42 for predicting no change", "least_change_taken_as_resolved": "0.95 eV"}}}, "known_limit": "Our DFT code often warns that a k-mesh, which is shifted off Γ, lacks the crystal's symmetry. For 107 bulk crystals with that warning, the HSE06 gaps were within 0.1 eV of VASP's. Its effect on the slabs is untested.", "warnings": ["Nothing tests how far the two crystals would react in time, or whether this interface could be grown. Other faces, endings or oxygen contents can give very different values."], "caution": "Some of these results are doubtful; see the notes after them.", "substrate": {"formula": "Bi2Te3", "space_group": "R-3m", "lattice_lengths_A": [4.393, 4.393, 31.582], "face": "(0001)", "cells_in_the_ending": 1, "outer_planes_before_relaxing": "Te, Bi at 1.7 Å", "on_the_relaxed_bare_face": "each element's outermost atom lies at a depth of 0.0 Å for Te and 1.7 Å for Bi", "hse06_gap_eV": 0.08, "r2scan_rvv10_gap_without_spin_orbit_coupling_eV": 0.72, "spin_orbit_coupling_included": true, "bare_ionisation_energy_eV": 5.29, "bare_electron_affinity_eV": 5.21}, "film": {"formula": "AlP", "space_group": "F-43m", "lattice_lengths_A": [5.464, 5.464, 5.464], "face": "(110)", "cells_in_the_ending": 1, "outer_planes_before_relaxing": "AlP, AlP at 1.9 Å", "on_the_relaxed_bare_face": "each element's outermost atom lies at a depth of 0.0 Å for P and 0.6 Å for Al", "note": "The lattice lengths are the unstrained crystal's, and the bare levels the strained film's.", "hse06_gap_eV": 2.27, "r2scan_rvv10_gap_without_spin_orbit_coupling_eV": 1.86, "spin_orbit_coupling_included": false, "bare_ionisation_energy_eV": 6.26, "bare_electron_affinity_eV": 3.99}, "fit": "4 cells of AlP(110) on 5 of Bi₂Te₃(0001), with [1-10] along [10-10], in 83.6 Å² and 155 atoms; the film is strained by +0.5% and −1.5% in the plane and +0.2% along its normal", "values": {"valence_offset_eV": -0.38, "conduction_offset_eV": 1.8, "work_of_separation_J_per_m2": 0.29, "shortest_distance_across_A": 2.98, "interface_dipole_eV": 0.58, "alignment": "straddling (type I), with the lower conduction edge in Bi₂Te₃ and the higher valence edge in Bi₂Te₃"}, "standard_errors": {}, "definitions": {"valence_offset_eV": "The film's valence edge less the substrate's.", "conduction_offset_eV": "The film's conduction edge less the substrate's.", "work_of_separation_J_per_m2": "The energy to part the interface into two relaxed slabs, with the film still strained.", "shortest_distance_across_A": "The shortest distance between an atom of the substrate and one of the film.", "interface_dipole_eV": "How far joining raises the film's levels against the substrate's, from where a common vacuum level puts them."}, "search": ["the learned potential PET-MAD, with D3's dispersion, relaxed 32 placings, and has a work of separation of 0.29 J/m² for this one", "Bi₂Te₃ ends, before relaxing and in one cell of its face, in Te, Bi at 1.7 Å", "AlP ends, before relaxing and in one cell of its face, in AlP, AlP at 1.9 Å"], "other_endings": [], "bonding": "shortest distance across 2.98 Å (Al–Te, the film's atom first); contacts within 1.17 times their covalent radii and 0.7 Å of both atoms' shortest: Al–Te 1.2 per nm² at 2.98 Å", "structure": {"cell_A": [[0.0, 7.609, 0.0], [-10.983, -3.805, 0.0], [0.0, 0.0, 64.0]], "symbols": "Te Bi Te Bi Te Te Bi Te Bi Te Te Bi Te Bi Te Te Bi Te Bi Te Te Bi Te Bi Te Te Bi Te Bi Te Te Bi Te Bi Te Te Bi Te Bi Te Te Bi Te Bi Te Te Bi Te Bi Te Te Bi Te Bi Te Te Bi Te Bi Te Te Bi Te Bi Te Te Bi Te Bi Te Te Bi Te Bi Te Al P Al P Al P Al P Al P Al P Al P Al P Al P Al P Al P Al P Al P Al P Al P Al P Al P Al P Al P Al P Al P Al P Al P Al P Al P Al P Al P Al P Al P Al P Al P Al P Al P Al P Al P Al P Al P Al P Al P Al P", "substrate_atoms": 75, "positions_from_the_learned_potential_A": [[-8.78, 0.0, 7.59], [-6.58, 1.27, 9.3], [-8.78, 2.54, 11.36], [-8.79, 0.0, 13.4], [-6.59, 1.27, 15.12], [-8.79, 2.54, 18.13], [-6.59, 3.8, 19.85], [-6.59, 1.27, 21.89], [-8.79, 2.54, 23.92], [-6.59, 3.8, 25.64], [-6.59, 1.27, 28.66], [-8.79, 2.54, 30.38], [-8.78, -0.0, 32.51], [-6.61, 1.24, 34.53], [-8.94, 2.55, 36.42], [-4.39, 0.0, 7.59], [-2.19, 1.27, 9.3], [-4.39, 2.54, 11.36], [-4.39, 0.0, 13.4], [-2.2, 1.27, 15.12], [-4.39, 2.54, 18.13], [-2.2, 3.8, 19.85], [-2.2, 1.27, 21.89], [-4.39, 2.54, 23.92], [-2.2, 3.8, 25.64], [-2.2, 1.27, 28.66], [-4.39, 2.54, 30.38], [-4.44, 0.06, 32.55], [-2.16, 1.2, 34.5], [-4.29, 2.52, 36.24], [-6.58, 3.81, 7.59], [-4.39, 5.08, 9.3], [-6.59, -1.26, 11.36], [-6.59, 3.8, 13.4], [-4.39, 5.07, 15.12], [-6.59, -1.27, 18.13], [-4.39, -0.0, 19.85], [-4.39, 5.07, 21.89], [-6.59, -1.27, 23.92], [-4.39, -0.0, 25.64], [-4.39, 5.07, 28.66], [-6.59, -1.27, 30.38], [-6.58, 3.79, 32.3], [-4.39, 5.05, 34.42], [-6.63, -1.29, 36.06], [-10.98, -3.8, 7.59], [-8.78, -2.53, 9.3], [-10.98, -1.26, 11.36], [-10.98, -3.8, 13.4], [-8.79, -2.54, 15.12], [-10.98, -1.27, 18.13], [-8.79, -0.0, 19.85], [-8.79, -2.54, 21.89], [-10.98, -1.27, 23.92], [-8.79, -0.0, 25.64], [-8.79, -2.54, 28.66], [-0.0, 2.54, 30.38], [-0.04, 0.0, 32.4], [-8.76, -2.62, 34.41], [-10.8, -1.26, 36.09], [-2.19, 3.81, 7.59], [-10.98, 1.27, 9.3], [-2.19, 6.34, 11.36], [-2.2, 3.8, 13.4], [-0.0, 5.07, 15.12], [-2.2, 6.34, 18.13], [-0.0, 7.61, 19.85], [-0.0, 5.07, 21.89], [-2.2, 6.34, 23.92], [-0.0, 7.61, 25.64], [-10.98, 1.27, 28.66], [-2.2, 6.34, 30.38], [-2.17, 3.81, 32.41], [-0.01, 5.13, 34.55], [-2.34, 6.34, 36.2], [-2.53, 0.55, 55.79], [-3.65, 2.45, 56.41], [-4.86, 2.45, 54.38], [-0.76, 0.55, 54.29], [-2.13, 0.55, 52.35], [-3.53, 2.45, 52.39], [-4.86, 2.45, 50.44], [-0.76, 0.55, 50.44], [-2.12, 0.55, 48.5], [-3.5, 2.45, 48.5], [-4.86, 2.45, 46.57], [-0.76, 0.55, 46.57], [-2.12, 0.55, 44.63], [-3.5, 2.45, 44.63], [-4.86, 2.45, 42.69], [-0.76, 0.55, 42.7], [-2.09, 0.54, 40.73], [-3.48, 2.45, 40.75], [-5.07, 2.45, 39.02], [-0.89, 0.51, 38.74], [-8.02, 4.35, 55.79], [-9.14, -1.36, 56.41], [-10.35, -1.36, 54.38], [-6.25, 4.35, 54.29], [-7.62, 4.35, 52.35], [-9.02, -1.35, 52.39], [-10.35, -1.36, 50.44], [-6.25, 4.35, 50.44], [-7.61, 4.35, 48.5], [-8.99, -1.35, 48.5], [-10.35, -1.36, 46.57], [-6.25, 4.35, 46.57], [-7.61, 4.35, 44.63], [-8.99, -1.35, 44.63], [-10.35, -1.36, 42.69], [-6.27, 4.35, 42.69], [-7.62, 4.34, 40.72], [-9.0, -1.35, 40.73], [-10.71, -1.34, 39.09], [-6.37, 4.35, 38.74], [-2.53, 4.35, 55.79], [-3.65, 6.25, 56.41], [-4.86, -1.36, 54.38], [-0.76, 4.35, 54.29], [-2.13, 4.35, 52.35], [-3.53, 6.26, 52.39], [-4.86, -1.36, 50.44], [-0.76, 4.35, 50.44], [-2.12, 4.35, 48.5], [-3.5, 6.25, 48.5], [-4.86, -1.36, 46.57], [-0.76, 4.35, 46.57], [-2.12, 4.35, 44.63], [-3.5, 6.25, 44.63], [-4.88, -1.36, 42.74], [-0.76, 4.35, 42.7], [-2.1, 4.36, 40.74], [-3.48, 6.25, 40.83], [-5.23, -1.36, 39.33], [-0.91, 4.4, 38.74], [-8.02, 0.55, 55.79], [-9.14, 2.45, 56.41], [-10.35, 2.45, 54.38], [-6.25, 0.55, 54.29], [-7.62, 0.55, 52.35], [-9.02, 2.45, 52.39], [-10.35, 2.45, 50.44], [-6.25, 0.55, 50.44], [-7.61, 0.55, 48.5], [-8.99, 2.45, 48.5], [-10.35, 2.45, 46.57], [-6.25, 0.55, 46.57], [-7.61, 0.55, 44.63], [-8.99, 2.45, 44.63], [-10.36, 2.45, 42.7], [-6.26, 0.55, 42.7], [-7.61, 0.55, 40.74], [-9.0, 2.45, 40.75], [-10.52, 2.45, 38.96], [-6.36, 0.55, 38.76]], "relaxed_positions_A": [[-8.78, 0.0, 7.59], [-6.58, 1.27, 9.3], [-8.78, 2.54, 11.36], [-8.79, 0.0, 13.4], [-6.59, 1.27, 15.12], [-8.79, 2.54, 18.13], [-6.59, 3.8, 19.85], [-6.59, 1.27, 21.89], [-8.79, 2.54, 23.92], [-6.59, 3.8, 25.64], [-6.59, 1.27, 28.66], [-8.79, 2.54, 30.38], [-8.77, 0.01, 32.46], [-6.61, 1.24, 34.52], [-8.87, 2.53, 36.31], [-4.39, 0.0, 7.59], [-2.19, 1.27, 9.3], [-4.39, 2.54, 11.36], [-4.39, 0.0, 13.4], [-2.2, 1.27, 15.12], [-4.39, 2.54, 18.13], [-2.2, 3.8, 19.85], [-2.2, 1.27, 21.89], [-4.39, 2.54, 23.92], [-2.2, 3.8, 25.64], [-2.2, 1.27, 28.66], [-4.39, 2.54, 30.38], [-4.42, 0.03, 32.49], [-2.18, 1.19, 34.47], [-4.32, 2.52, 36.22], [-6.58, 3.81, 7.59], [-4.39, 5.08, 9.3], [-6.59, -1.26, 11.36], [-6.59, 3.8, 13.4], [-4.39, 5.07, 15.12], [-6.59, -1.27, 18.13], [-4.39, 0.0, 19.85], [-4.39, 5.07, 21.89], [-6.59, -1.27, 23.92], [-4.39, 0.0, 25.64], [-4.39, 5.07, 28.66], [-6.59, -1.27, 30.38], [-6.58, 3.78, 32.33], [-4.38, 5.05, 34.39], [-6.62, -1.32, 36.05], [-10.98, -3.8, 7.59], [-8.78, -2.53, 9.3], [-10.98, -1.26, 11.36], [-10.98, -3.8, 13.4], [-8.79, -2.54, 15.12], [-10.98, -1.27, 18.13], [-8.79, 0.0, 19.85], [-8.79, -2.54, 21.89], [-10.98, -1.27, 23.92], [-8.79, 0.0, 25.64], [-8.79, -2.54, 28.66], [0.0, 2.54, 30.38], [-0.04, -0.01, 32.4], [-8.76, -2.61, 34.36], [-10.84, -1.3, 36.08], [-2.19, 3.81, 7.59], [-10.98, 1.27, 9.3], [-2.19, 6.34, 11.36], [-2.2, 3.8, 13.4], [0.0, 5.07, 15.12], [-2.2, 6.34, 18.13], [0.0, 7.61, 19.85], [0.0, 5.07, 21.89], [-2.2, 6.34, 23.92], [0.0, 7.61, 25.64], [-10.98, 1.27, 28.66], [-2.2, 6.34, 30.38], [-2.18, 3.79, 32.39], [0.0, 5.09, 34.5], [-2.29, 6.31, 36.17], [-2.53, 0.55, 55.87], [-3.65, 2.45, 56.49], [-4.86, 2.45, 54.46], [-0.76, 0.55, 54.37], [-2.13, 0.55, 52.43], [-3.52, 2.46, 52.47], [-4.86, 2.45, 50.52], [-0.75, 0.55, 50.52], [-2.11, 0.55, 48.58], [-3.5, 2.45, 48.58], [-4.86, 2.45, 46.65], [-0.75, 0.55, 46.65], [-2.11, 0.55, 44.71], [-3.5, 2.45, 44.71], [-4.85, 2.45, 42.76], [-0.77, 0.55, 42.77], [-2.09, 0.55, 40.79], [-3.48, 2.46, 40.81], [-5.09, 2.46, 39.1], [-0.89, 0.53, 38.77], [-8.02, 4.36, 55.87], [-9.14, -1.35, 56.49], [-10.35, -1.35, 54.46], [-6.25, 4.36, 54.37], [-7.62, 4.36, 52.43], [-9.02, -1.35, 52.47], [-10.35, -1.35, 50.52], [-6.24, 4.36, 50.52], [-7.6, 4.36, 48.58], [-8.99, -1.35, 48.58], [-10.35, -1.35, 46.65], [-6.24, 4.36, 46.65], [-7.6, 4.36, 44.71], [-8.99, -1.35, 44.71], [-10.35, -1.35, 42.77], [-6.26, 4.35, 42.76], [-7.59, 4.35, 40.78], [-8.99, -1.35, 40.81], [-10.69, -1.34, 39.2], [-6.37, 4.36, 38.77], [-2.53, 4.36, 55.87], [-3.65, 6.26, 56.49], [-4.86, -1.35, 54.46], [-0.76, 4.36, 54.37], [-2.13, 4.36, 52.43], [-3.52, 6.26, 52.47], [-4.86, -1.35, 50.52], [-0.75, 4.36, 50.52], [-2.11, 4.36, 48.58], [-3.5, 6.26, 48.58], [-4.86, -1.35, 46.65], [-0.75, 4.36, 46.65], [-2.11, 4.36, 44.71], [-3.5, 6.26, 44.71], [-4.88, -1.35, 42.8], [-0.76, 4.35, 42.77], [-2.09, 4.36, 40.79], [-3.48, 6.26, 40.88], [-5.22, -1.35, 39.35], [-0.9, 4.39, 38.78], [-8.02, 0.55, 55.87], [-9.14, 2.45, 56.49], [-10.35, 2.45, 54.46], [-6.25, 0.55, 54.37], [-7.62, 0.55, 52.43], [-9.02, 2.46, 52.47], [-10.35, 2.45, 50.52], [-6.24, 0.55, 50.52], [-7.6, 0.55, 48.58], [-8.99, 2.45, 48.58], [-10.35, 2.45, 46.65], [-6.24, 0.55, 46.65], [-7.6, 0.55, 44.71], [-8.99, 2.45, 44.71], [-10.36, 2.46, 42.78], [-6.26, 0.56, 42.77], [-7.59, 0.56, 40.8], [-8.98, 2.45, 40.84], [-10.59, 2.46, 39.15], [-6.37, 0.56, 38.8]], "largest_force_eV_per_A": 0.033}, "notes_on_the_results": {"warnings": ["Spin–orbit coupling may close or invert Bi₂Te₃'s gap, so its edges may be out by a few tenths of an eV.", "The comparison with measurements had no search of the whole zone, and took every spin–orbit shift from r²SCAN, so it doesn't test how the edges of Bi₂Te₃ are found here."]}, "run_times": ["structure search with the learned potential PET-MAD and D3 (155 atoms): 156 s on 16 vCPUs (AMD EPYC).", "r²SCAN+rVV10 potentials and edges of a bulk crystal in our DFT code, 2 runs (2 to 5 atoms): 7 to 12 s each on 16 vCPUs (AMD EPYC).", "HSE06 band edges of a bulk crystal in our DFT code, 2 runs (2 to 5 atoms): 4 to 10 s each on 16 vCPUs (AMD EPYC).", "r²SCAN+rVV10 relaxation of a slab in our DFT code, 3 runs (75 to 155 atoms): 29 to 428 s each on 16 vCPUs (AMD EPYC, Intel Xeon).", "r²SCAN+rVV10 single point of a slab in our DFT code, 3 runs (75 to 155 atoms): 28 to 450 s each on 16 vCPUs (AMD EPYC, Intel Xeon).", "HSE06 band edges of Bi₂Te₃, at listed points and over the zone, in our DFT code (5 atoms): 14 s on 16 vCPUs (AMD EPYC).", "HSE06 band edges of Bi₂Te₃ over the zone, without and with spin–orbit coupling, each started from r²SCAN, in our DFT code (5 atoms): 174 s on 16 vCPUs (Intel Xeon).", "HSE06 band edges of AlP, at listed points and over the zone, in our DFT code (2 atoms): 7 s on 16 vCPUs (Intel Xeon)."]}